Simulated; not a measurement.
{"series": "Adsorption of Si(OEt)4 on monoclinic HfO₂(-111)", "what_changes": "how the surface is ended", "about": "These values are gathered from the members' own records, and the series may have further members that aren't given here. A pair of members is compared in the methods that have both. The methods disagree on it if two put it in opposite orders, each by more than any stated margin, and it's otherwise too close to tell if one is within that margin. Signs are counted likewise. A percentage is null where the mean size is within the margin. Agreement between methods doesn't show that they're right.", "quantities": [{"quantity": "adsorption energy, in eV", "methods_and_checks": ["Plane-wave PAW DFT, with one adsorbate in a periodic slab's cell. A learned potential proposed the poses, r²SCAN+rVV10 relaxed the best, and the other functionals took its lowest structure, which they relaxed again on metals and left as it was elsewhere, so another form may be lower in them. Each value is for the lowest structure found in which the adsorbate stays whole, counted from the clean slab and the free adsorbate, and is negative for binding. A member that reacted in every start, or in effect in its lowest structure, is missing. Reactions weren't searched for and no barrier was calculated, so a member with no remark on a lower product may be only metastable too. Members can also differ in their cell, as each one's coverage shows, and unlike surfaces in their slab's thickness and in how fully they're ended."], "members": [{"member": "bare monoclinic HfO₂(-111)", "note": "0.8 per nm²; O bonded to the surface's Hf at 2.23 Å; its class is unchecked against measurements", "r²SCAN+rVV10": -3.37, "rev-vdW-DF2": -2.81, "RPBE-D3": -2.52, "HSE06-D3": -3.5, "ωB97M-V": -3.51}, {"member": "chlorinated monoclinic HfO₂(-111), with 2.3 terminal Cl and 6.9 bridging Cl per nm²", "note": "0.8 per nm²; no bond to the surface; its class is unchecked against measurements", "r²SCAN+rVV10": -0.72, "rev-vdW-DF2": -0.65, "RPBE-D3": -0.7, "HSE06-D3": -0.88, "ωB97M-V": -0.83}, {"member": "fluorinated monoclinic HfO₂(-111), with 18.3 F per nm²", "note": "0.8 per nm²; O bonded to the surface's Hf at 2.26 Å, with 2 Hf–O and 5 Hf–F bonds of the slab opened; counted from a metastable form of the clean slab; its class is unchecked against measurements", "r²SCAN+rVV10": -1.85, "rev-vdW-DF2": -1.93, "RPBE-D3": -2.43, "HSE06-D3": -2.15, "ωB97M-V": -1.83}, {"member": "hydroxylated monoclinic HfO₂(-111), with 2.3 terminal OH and 2.3 bridging OH per nm²", "note": "0.8 per nm²; O bonded to the surface's Hf at 2.16 Å, hydrogen-bonded; its class is unchecked against measurements", "r²SCAN+rVV10": -2.64, "rev-vdW-DF2": -2.1, "RPBE-D3": -1.83, "HSE06-D3": -2.73, "ωB97M-V": -2.75}, {"member": "hydroxylated monoclinic HfO₂(-111), with 2.3 terminal OH, 2.3 bridging OH and 2.3 H₂O per nm²", "note": "0.8 per nm²; O bonded to the surface's Hf at 2.56 Å, hydrogen-bonded; its class is unchecked against measurements", "r²SCAN+rVV10": -1.4, "rev-vdW-DF2": -1.09, "RPBE-D3": -1.15, "HSE06-D3": -1.44, "ωB97M-V": -1.49}], "agreement": {"margin": 0.05, "all methods": {"on_each_member's_sign": {"agree": 5, "disagree": 0}, "on_each_pair's_order": {"agree": 9, "disagree": 1}}, "rev-vdW-DF2 against r²SCAN+rVV10": {"on_each_member's_sign": {"agree": 5, "disagree": 0}, "on_each_pair's_order": {"agree": 10, "disagree": 0}, "mean_difference": 0.28, "mean_absolute_difference_as_percent_of_the_mean_size": 15.6, "mean_absolute_difference_in_changes_between_members_as_percent_of_their_mean_size": 26.8}, "RPBE-D3 against r²SCAN+rVV10": {"on_each_member's_sign": {"agree": 5, "disagree": 0}, "on_each_pair's_order": {"agree": 9, "disagree": 1}, "mean_difference": 0.27, "mean_absolute_difference_as_percent_of_the_mean_size": 25.2, "mean_absolute_difference_in_changes_between_members_as_percent_of_their_mean_size": 55.8}, "HSE06-D3 against r²SCAN+rVV10": {"on_each_member's_sign": {"agree": 5, "disagree": 0}, "on_each_pair's_order": {"agree": 10, "disagree": 0}, "mean_difference": -0.144, "mean_absolute_difference_as_percent_of_the_mean_size": 7.2, "mean_absolute_difference_in_changes_between_members_as_percent_of_their_mean_size": 9.0}, "ωB97M-V against r²SCAN+rVV10": {"on_each_member's_sign": {"agree": 5, "disagree": 0}, "on_each_pair's_order": {"agree": 10, "disagree": 0}, "mean_difference": -0.086, "mean_absolute_difference_as_percent_of_the_mean_size": 4.7, "mean_absolute_difference_in_changes_between_members_as_percent_of_their_mean_size": 5.2}}}]}